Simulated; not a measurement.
{"formula": "Ca3AuSi3", "space_group": "C2/m", "property": "orbital make-up of the electronic states", "method": {"name": "r²SCAN, with Löwdin's projections of the states", "program": "our DFT code", "known_error": "In our tests on 61 crystals, our DFT code and VASP agreed within 0.05 eV on a centre and 1 point on a share nine times in ten, but another choice of orbitals often changes a share by 10 to 60% of itself, and typically moves a centre by 0.1 eV, or by 0.3 for an early metal's d and 0.7 for a metal's p."}, "notes": ["Our DFT code projects the states on free atoms' orbitals, made orthogonal by Löwdin's method, and our own script averages over energy, so counts and shares are approximate.", "A shell's centre is the mean energy of the middle 80% of its filled states, over all its element's atoms, and its marks are the means around their 10% and 90% points. Its count includes its share of the bonds, so a formally empty shell has one too.", "Energies are from the Fermi level, and states are counted down to −12 eV, or −17 for Si 3p. A shell may have gaps between its marks, so its centre is a mean and needn't be a level. Weight in a distant band can pull a mark far out, and the centre too.", "Densities of states are of both spins, and are converged to about 5%, except beside narrow peaks and in dips. Those at the Fermi level are averaged over about 0.1 eV, so beside a steep edge they take in its tail.", "The rest of the states lies in shells that aren't named, such as most elements' outer s, or in no orbital, as between the atoms. Most metals' empty p shells aren't projected on, so their neighbours' counts and shares take in part of that weight.", "The empty d shell of Ca is projected on for the shares, and not for the counts.", "The d shell of Ca is wide enough to take in part of the neighbours' states, so its weight at the Fermi level can be too high.", "These states are calculated without spin–orbit coupling, which would split Au 5d."], "caution": "The crystal's structure or ground state is in some doubt; see the notes after the results.", "values": {"filled_shells": {"Au 5d": {"electrons_per_atom": 9.7, "centre_eV": -5.28, "lower_mark_eV": -6.3, "upper_mark_eV": -4.1}, "Si 3p": {"electrons_per_atom": 3.6, "centre_eV": -2.6, "lower_mark_eV": -6.2, "upper_mark_eV": -0.8}}, "states_at_the_fermi_level_per_eV_per_atom": 0.22, "mean_states_per_eV_per_atom_in_ranges_from_the_fermi_level": {"−1.5 to 0 eV": 0.43, "−0.3 to 0 eV": 0.25, "0 to 0.3 eV": 0.21, "0 to 1.5 eV": 0.4}, "shares_at_the_fermi_level_percent": {"Si 3p": 47, "Ca 3d": 37, "Au 5d": 5, "the rest": 11}, "states_at_the_fermi_level_per_eV_per_atom_of_its_element": {"Ca 3d": 0.19, "Au 5d": 0.071, "Si 3p": 0.24}}, "structure": {"cell": {"a": 10.727, "b": 4.42, "c": 14.437, "beta": 112.46}, "sites": [["Ca", "4i", 0.067, 0, 0.386], ["Ca", "4i", 0.0994, 0, 0.9231], ["Ca", "4i", 0.2564, 0, 0.2222], ["Au", "4i", 0.225, 0, 0.6214], ["Si", "4i", 0.385, 0, 0.4512], ["Si", "4i", 0.3963, 0, 0.9261], ["Si", "4i", 0.4486, 0, 0.7766]], "relaxed_in": "r²SCAN", "starting_structure": "a guess, made by putting other elements into a known structure and scaling its cell"}, "ground_state": {"method": "r²SCAN", "program": "our DFT code", "energy_above_hull_meV_per_atom": 6, "magnetic_order": "none"}, "notes_on_the_results": {"notes": ["Within 1.5 eV of the Fermi level the density of states, per eV and atom and averaged over about 0.1 eV, is highest (0.70) at +0.90 eV. Within 1.5 eV of the Fermi level it is lowest (0.21) at +0.15 eV.", "The remaining notes are on the crystal's structure and ground state.", "The crystal's relaxation moved far from the starting structure."]}, "run_times": {"this_property": ["Our DFT code, r²SCAN single point with density of states, 2 runs (14 atoms, 9×9×9 k-mesh, 16×16×16 k-mesh for the density of states): 2.3 to 3.5 min each on 16 vCPUs.", "Of these, the runs added for the analysis of the shells (methods run: r²SCAN) used 37 vCPU-minutes.", "Of these, the runs added for the analysis of the Fermi level (methods run: r²SCAN) used 55 vCPU-minutes.", "A calculation may also rest on runs that weren't added for it."]}}